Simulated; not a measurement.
{"series": "Thermal ALD on Cu(111) with N2H4", "what_changes": "the metal's precursor", "about": "These values are gathered from the members' own records, and the series may have further members that aren't given here. A pair of members is compared in the methods that have both. The methods disagree on it if two put it in opposite orders, each by more than any stated margin, and it's otherwise too close to tell if one is within that margin. Signs are counted likewise. A percentage is null where the mean size is within the margin. Agreement between methods doesn't show that they're right.", "quantities": [{"quantity": "the lowest temperature at which the film grows, limited or not, in K", "methods_and_checks": ["Our own mean-field simulations of thermal ALD on one face of the film, every 25 °C from 50 to 650 °C, with rate constants from plane-wave DFT: rev-vdW-DF2's structures and vibrations, and each functional's single points. Doses are 10 Pa of the precursor for 2 s and 100 Pa of each co-reactant for 10 s. optB88-vdW is close kin to rev-vdW-DF2, and RPBE has no dispersion, which can give a molecule a false barrier to landing. The model has only the film's own surface and buries free carbon only where a quantity says so, so it can miss the decomposition that ends a real window. It assumes that by-products never return, so that an uphill cycle can run, that a dose of Si or B limits itself, and that just one layer of a compound film can react in a cycle, and mixes freely. It also assumes that H and a co-reactant's own species don't crowd the precursor's, though in DFT's layers they do. Many windows rest on that, so a note gives rev-vdW-DF2's value with shared crowding where it differs. Each cycle has its own list of steps, whose choice can change a carbon-bearing precursor's growth hundreds of times, and decide whether there is any. A full layer can jam, since a step's products need their whole size in it, which can give a false lack of growth. Growth can be very sensitive to those sizes: making one residue 7% smaller cut one cycle's a hundredfold, and giving fragments that differ only in H their own sizes, in place of one, moved some onsets by over 200 K, in several functionals alike. Growth counts as the film's where it's near its composition, the precursor doesn't go on depositing with its residues, and no one foreign solid stays favoured, with over one atom a nm² of its foreign elements on the face, through all the doses (in unlimited growth, the precursor's) of the last cycle, or of most of the last ones where they swing. One usually is after some dose, so a real film may be impure. Growth doesn't count as self-limited where a longer dose of the precursor, or of a co-reactant with Al or Zn, was found to raise the deposit steeply, to several layers. All four functionals put every checked deposition from a halide, a carbonyl or RuO4 too far uphill, by about half of its enthalpy's mean size, so a lack of growth, or etching, may be false even where they agree. This model missed our pass mark against published processes (70% of each outcome right, and temperatures within 50 K, better than guessing their median and 75% in order). So did an earlier version, whose cases guided its changes. It ran at its own doses, on flat faces, and is fitted to no case, but wasn't built blind to any. Growth counted, self-limited or not, at any temperature that the paper tried, unless one foreign solid stayed favoured. The figures are rev-vdW-DF2's. Its new cases are too few for a pass. Of 6 processes that grew the metal, it grew it in 3, but all of those are just old cases with one more dose. In 6 that grew an oxide or a nitride, it grew no metal, but nothing else either. For 7 precursors, its temperatures of decomposition were a mean 219 K from the published ones (42% of the absolute temperature; +162 K with its sign), or 120 K (23%; +40 K) if their carbon can become graphite, against 85 K for guessing their median. Many of the published ones are only upper bounds, and one is disputed. On the old cases, which are no test of the changes, it grew the metal in 19 of the 24 that did (RPBE in 4, and rev-vdW-DF2 in 2 if every adsorbate crowds every other), and wrongly in 3 of the 11 that didn't. It was off by 78 K (16%; +58 K) in 18 lowest reported temperatures of growth, against 47 K for guessing, and by 267 K (50%; +255 K) in 8 of decomposition, or 126 K (24%; +37 K) with graphite, against 86 K. Temperatures outside 50 to 650 °C count as those ends, and without graphite 9 of the 15 precursors didn't decompose below 650 °C. Most of the processes that grew the metal burn the ligands of Ru, Rh or Ir, and none confirms the model's growth from a chloride, or of a silicide or an aluminide. The model also missed our pass mark on published processes for Co, Cu, Ni, Pt, W and four nitrides, with no silicide or aluminide among them. They were listed beforehand, but the model was then changed after runs on closely related cycles, and a few weren't calculated. In rev-vdW-DF2 it grew the metal in 13 of 15 that did (7 if every adsorbate crowds every other, and 4 in RPBE), though two of those were only a Cu precursor's own decomposition. The count stayed at 13 until more of nitrogen's steps were added, which made it 14, but that came after these results had been seen, so the gain is no test. It grew the metal in just 2 of 12 more that had been set aside as poorer tests. It grew a conducting nitride in 2 of 10 that did, and only from 450 °C. Of 28 that gave an oxide, another nitride or nothing, it wrongly grew the conductor in 11 (4 with that crowding), and nothing in 14. With O₂ or O₃ as the only co-reactant, all 12 processes of Co, Cu, Ni and W really gave oxides, but it gave the metal in 7. It was off by a mean 122 K (23% of the absolute temperature; +89 K with its sign) in 11 lowest reported temperatures of growth, most of all on the nitrides, against 79 K for guessing their median. In 11 temperatures of decomposition, many only bounds and none on Cu or Ni, it was off by 264 K (51%; +264 K), or 135 K (26%; +84 K) with graphite, against 66 K. Those figures count as 650 °C the 2 that didn't grow below that, and the 7 that didn't decompose (1 with graphite)."], "members": [{"member": "Cu(P(CH3)3)(acac)", "note": "None up to 923 K in RPBE. With shared crowding, 623 K. The cycles already deposit from 323 K in rev-vdW-DF2 (solid Cu3N), 323 K in r²SCAN+rVV10 (solid Cu3N) and 323 K in optB88-vdW (solid Cu3N), and only the favouring of that solid keeps this from counting. How much of it would form wasn't calculated. The precursor's carbon has no sink in the model's main runs, so any that stays shuts the face, and limits the growth by assumption. A lack of deposition by the precursor alone, or a window's upper end, is therefore no sign that it's stable. In the other limit, if its carbon can also become graphite with no barrier, which may be too easy, the precursor alone first goes on depositing at 50 °C in rev-vdW-DF2. Only bare C atoms and chains become graphite, so any other fragments can jam the face, and delay that by over 100 K. Growth counts as self-limited at 450 to 625 °C in rev-vdW-DF2; 325 to 650 °C in r²SCAN+rVV10; 175, 250 and 500 to 600 °C in optB88-vdW, though it's unlimited at a lower temperature. Only thresholds tell the two apart, so it may still rise in step with the dose. Near or below the simulated amounts of N*, DFT's layers rebuild the face or react, so their saturation is unsure, and a real face may go on reacting.", "rev-vdW-DF2": 723.0, "optB88-vdW": 773.0}, {"member": "Cu(P(CH3)3)Cp", "note": "None up to 923 K in RPBE. The cycles already deposit from 473 K in rev-vdW-DF2 (solid Cu3N) and 448 K in optB88-vdW (solid Cu3N), and only the favouring of that solid keeps this from counting. How much of it would form wasn't calculated. At 325 °C rev-vdW-DF2 favours solid C after Cu(P(CH3)3)Cp, by 1.16 eV an atom; and Cu3N (which is unstable to its elements at 300 °C, and so stands for an impure film) after N2H4, by 0.04 eV an atom. The model keeps such atoms on top, for another dose to remove, so a real film may be less pure, or that solid. As the precursor lands, a ligand already lets go of much of its hold on the metal, so its binding includes that, and its first barriers aren't those of the whole molecule. Whether a search finds such a form is partly chance, and can make similar precursors' binding differ by over 2 eV. The precursor's carbon has no sink in the model's main runs, so any that stays shuts the face, and limits the growth by assumption. A lack of deposition by the precursor alone, or a window's upper end, is therefore no sign that it's stable. In the other limit, if its carbon can also become graphite with no barrier, which may be too easy, the precursor alone first goes on depositing at 400 °C in rev-vdW-DF2. Only bare C atoms and chains become graphite, so any other fragments can jam the face, and delay that by over 100 K. Near or below the simulated amounts of NH* and N*, DFT's layers rebuild the face or react, so their saturation is unsure, and a real face may go on reacting.", "rev-vdW-DF2": 498.0, "r²SCAN+rVV10": 498.0, "optB88-vdW": 598.0}, {"member": "Cu(acac)2", "note": "None up to 923 K in RPBE. How much of it would form wasn't calculated. At 375 °C rev-vdW-DF2 favours solid C after Cu(acac)2, by 1.07 eV an atom. The model keeps such atoms on top, for another dose to remove, so a real film may be less pure, or that solid. As the precursor lands, a ligand already lets go of much of its hold on the metal, so its binding includes that, and its first barriers aren't those of the whole molecule. Whether a search finds such a form is partly chance, and can make similar precursors' binding differ by over 2 eV. The precursor's carbon has no sink in the model's main runs, so any that stays shuts the face, and limits the growth by assumption. A lack of deposition by the precursor alone, or a window's upper end, is therefore no sign that it's stable. In the other limit, if its carbon can also become graphite with no barrier, which may be too easy, the precursor alone first goes on depositing at 450 °C in rev-vdW-DF2. Only bare C atoms and chains become graphite, so any other fragments can jam the face, and delay that by over 100 K. Near or below the simulated amounts of N*, DFT's layers rebuild the face or react, so their saturation is unsure, and a real face may go on reacting.", "rev-vdW-DF2": 623.0, "optB88-vdW": 573.0}, {"member": "Cu(dmap)2", "note": "None up to 923 K in RPBE. Perhaps lower in rev-vdW-DF2. With shared crowding, 523 K. The cycles already deposit from 323 K in r²SCAN+rVV10 (solid Cu3N) and 323 K in optB88-vdW (solid Cu3N), and only the favouring of that solid keeps this from counting. How much of it would form wasn't calculated. At 50 °C rev-vdW-DF2 favours solid Cu3N (which is unstable to its elements at 300 °C, and so stands for an impure film) after N2H4, by 0.04 eV an atom. The model keeps such atoms on top, for another dose to remove, so a real film may be less pure, or that solid. Published ALD with this precursor runs at 80 to 175 °C, so any deposition by itself there, and the unlimited growth that follows from it, are probably false. As the precursor lands, a ligand already lets go of much of its hold on the metal, so its binding includes that, and its first barriers aren't those of the whole molecule. Whether a search finds such a form is partly chance, and can make similar precursors' binding differ by over 2 eV. The precursor's carbon has no sink in the model's main runs, so any that stays shuts the face, and limits the growth by assumption. A lack of deposition by the precursor alone, or a window's upper end, is therefore no sign that it's stable. In the other limit, if its carbon can also become graphite with no barrier, which may be too easy, the precursor alone first goes on depositing at 50 °C in rev-vdW-DF2. Only bare C atoms and chains become graphite, so any other fragments can jam the face, and delay that by over 100 K. Near or below the simulated amounts of N*, DFT's layers rebuild the face or react, so their saturation is unsure, and a real face may go on reacting.", "rev-vdW-DF2": 323.0, "r²SCAN+rVV10": 348.0}, {"member": "Cu(hfac)(cod)", "note": "None up to 923 K in RPBE. With shared crowding, 498 K. The cycles already deposit from 323 K in rev-vdW-DF2 (solid Cu3N), 323 K in r²SCAN+rVV10 (solid Cu3N) and 323 K in optB88-vdW (solid Cu3N), and only the favouring of that solid keeps this from counting. How much of it would form wasn't calculated. As the precursor lands, a ligand already lets go of much of its hold on the metal, so its binding includes that, and its first barriers aren't those of the whole molecule. Whether a search finds such a form is partly chance, and can make similar precursors' binding differ by over 2 eV. The precursor's carbon has no sink in the model's main runs, so any that stays shuts the face, and limits the growth by assumption. A lack of deposition by the precursor alone, or a window's upper end, is therefore no sign that it's stable. In the other limit, if its carbon can also become graphite with no barrier, which may be too easy, the precursor alone first goes on depositing at 50 °C in rev-vdW-DF2. Only bare C atoms and chains become graphite, so any other fragments can jam the face, and delay that by over 100 K. Growth counts as self-limited at 125 to 225 and 450 to 650 °C in rev-vdW-DF2; 475 to 650 °C in r²SCAN+rVV10; 225 and 400 to 650 °C in optB88-vdW, though it's unlimited at a lower temperature. Only thresholds tell the two apart, so it may still rise in step with the dose. Near or below the simulated amounts of N*, DFT's layers rebuild the face or react, so their saturation is unsure, and a real face may go on reacting.", "rev-vdW-DF2": 798.0, "r²SCAN+rVV10": 823.0, "optB88-vdW": 798.0}, {"member": "Cu(hfac)(vtms)", "note": "None up to 923 K in RPBE. With shared crowding, 823 K. How much of it would form wasn't calculated. The precursor's carbon has no sink in the model's main runs, so any that stays shuts the face, and limits the growth by assumption. A lack of deposition by the precursor alone, or a window's upper end, is therefore no sign that it's stable. In the other limit, if its carbon can also become graphite with no barrier, which may be too easy, the precursor alone still stops up to 650 °C in rev-vdW-DF2. Other residues, or fragments that don't reach bare C, can still shut the face, so that is no sign of stability either. Near or below the simulated amounts of N*, DFT's layers rebuild the face or react, so their saturation is unsure, and a real face may go on reacting.", "rev-vdW-DF2": 798.0, "r²SCAN+rVV10": 823.0, "optB88-vdW": 798.0}, {"member": "Cu(hfac)2", "note": "None up to 923 K in RPBE. With shared crowding, 823 K. How much of it would form wasn't calculated. As the precursor lands, a ligand already lets go of much of its hold on the metal, so its binding includes that, and its first barriers aren't those of the whole molecule. Whether a search finds such a form is partly chance, and can make similar precursors' binding differ by over 2 eV. The precursor's carbon has no sink in the model's main runs, so any that stays shuts the face, and limits the growth by assumption. A lack of deposition by the precursor alone, or a window's upper end, is therefore no sign that it's stable. In the other limit, if its carbon can also become graphite with no barrier, which may be too easy, the precursor alone still stops up to 650 °C in rev-vdW-DF2. Other residues, or fragments that don't reach bare C, can still shut the face, so that is no sign of stability either. Near or below the simulated amounts of N*, DFT's layers rebuild the face or react, so their saturation is unsure, and a real face may go on reacting.", "rev-vdW-DF2": 798.0, "r²SCAN+rVV10": 823.0, "optB88-vdW": 798.0}, {"member": "[Cu(Me-amd)]2", "note": "With shared crowding, 523 K. How much of it would form wasn't calculated. As the precursor lands, a ligand already lets go of much of its hold on the metal, so its binding includes that, and its first barriers aren't those of the whole molecule. Whether a search finds such a form is partly chance, and can make similar precursors' binding differ by over 2 eV. The precursor's carbon has no sink in the model's main runs, so any that stays shuts the face, and limits the growth by assumption. A lack of deposition by the precursor alone, or a window's upper end, is therefore no sign that it's stable. In the other limit, if its carbon can also become graphite with no barrier, which may be too easy, the precursor alone first goes on depositing at 125 °C in rev-vdW-DF2. Only bare C atoms and chains become graphite, so any other fragments can jam the face, and delay that by over 100 K. Near or below the simulated amounts of N*, DFT's layers rebuild the face or react, so their saturation is unsure, and a real face may go on reacting.", "rev-vdW-DF2": 473.0, "optB88-vdW": 573.0, "RPBE": 698.0}, {"member": "[Cu(iPr-amd)]2", "note": "None up to 923 K in RPBE. With shared crowding, 523 K. The cycles already deposit from 323 K in rev-vdW-DF2 (solid Cu3N), 323 K in r²SCAN+rVV10 (solid Cu3N) and 323 K in optB88-vdW (solid Cu3N), and only the favouring of that solid keeps this from counting. How much of it would form wasn't calculated. As the precursor lands, a ligand already lets go of much of its hold on the metal, so its binding includes that, and its first barriers aren't those of the whole molecule. Whether a search finds such a form is partly chance, and can make similar precursors' binding differ by over 2 eV. The precursor's carbon has no sink in the model's main runs, so any that stays shuts the face, and limits the growth by assumption. A lack of deposition by the precursor alone, or a window's upper end, is therefore no sign that it's stable. In the other limit, if its carbon can also become graphite with no barrier, which may be too easy, the precursor alone first goes on depositing at 50 °C in rev-vdW-DF2. Only bare C atoms and chains become graphite, so any other fragments can jam the face, and delay that by over 100 K. Near or below the simulated amounts of N*, DFT's layers rebuild the face or react, so their saturation is unsure, and a real face may go on reacting.", "rev-vdW-DF2": 423.0, "r²SCAN+rVV10": 398.0, "optB88-vdW": 473.0}, {"member": "[CuCl]3", "note": "None up to 923 K in RPBE. With shared crowding, 573 K. The cycles already deposit from 498 K in optB88-vdW (solid Cu3N), and only the favouring of that solid keeps this from counting. How much of it would form wasn't calculated. At 325 °C rev-vdW-DF2 favours solid Cu3N (which is unstable to its elements at 300 °C, and so stands for an impure film) after N2H4, by 0.04 eV an atom. The model keeps such atoms on top, for another dose to remove, so a real film may be less pure, or that solid. For this halide the functionals may err downhill. rev-vdW-DF2's enthalpy of 1/4 [CuCl]4(g) → Cu(s) + 1/2 Cl2(g) at 25 °C is 0.72 eV, 28% under ωB97M-V's 1.00 (which uses the metal's measured sublimation), and optB88-vdW's is near it. So their growth, above all by the precursor alone, may be false or begin too cold. In rev-vdW-DF2 CuCl's dose is over 10,000 times its vapour pressure at 50 °C, so it would probably just condense there. The model doesn't let it, so any growth there may be false. Near or below the simulated amounts of NH* and N*, DFT's layers rebuild the face or react, so their saturation is unsure, and a real face may go on reacting.", "rev-vdW-DF2": 523.0, "r²SCAN+rVV10": 598.0, "optB88-vdW": 598.0}, {"member": "[CuI]3", "note": "The cycles already deposit from 573 K in optB88-vdW (solid Cu3N), and only the favouring of that solid keeps this from counting. How much of it would form wasn't calculated. At 300 °C rev-vdW-DF2 favours solid Cu3N (which is unstable to its elements at 300 °C, and so stands for an impure film) after N2H4, by 0.04 eV an atom. The model keeps such atoms on top, for another dose to remove, so a real film may be less pure, or that solid. For this halide the functionals may err downhill. rev-vdW-DF2's enthalpy of 1/4 [CuI]4(g) → Cu(s) + 1/2 I2(g) at 25 °C is 0.16 eV, 62% under ωB97M-V's 0.42 (which uses the metal's measured sublimation), and optB88-vdW's is near it. So their growth, above all by the precursor alone, may be false or begin too cold. In rev-vdW-DF2 CuI's dose is over 10,000 times its vapour pressure at 50 to 175 °C, so it would probably just condense there. The model doesn't let it, so any growth there may be false. Near or below the simulated amounts of NH* and N*, DFT's layers rebuild the face or react, so their saturation is unsure, and a real face may go on reacting.", "rev-vdW-DF2": 573.0, "r²SCAN+rVV10": 648.0, "optB88-vdW": 598.0, "RPBE": 548.0}]}, {"quantity": "the lowest temperature at which the precursor by itself goes on depositing its metal, or a carbide, nitride, oxide or phosphide of it, in K", "methods_and_checks": ["Our own mean-field simulations of thermal ALD on one face of the film, every 25 °C from 50 to 650 °C, with rate constants from plane-wave DFT: rev-vdW-DF2's structures and vibrations, and each functional's single points. Doses are 10 Pa of the precursor for 2 s and 100 Pa of each co-reactant for 10 s. optB88-vdW is close kin to rev-vdW-DF2, and RPBE has no dispersion, which can give a molecule a false barrier to landing. The model has only the film's own surface and buries free carbon only where a quantity says so, so it can miss the decomposition that ends a real window. It assumes that by-products never return, so that an uphill cycle can run, that a dose of Si or B limits itself, and that just one layer of a compound film can react in a cycle, and mixes freely. It also assumes that H and a co-reactant's own species don't crowd the precursor's, though in DFT's layers they do. Many windows rest on that, so a note gives rev-vdW-DF2's value with shared crowding where it differs. Each cycle has its own list of steps, whose choice can change a carbon-bearing precursor's growth hundreds of times, and decide whether there is any. A full layer can jam, since a step's products need their whole size in it, which can give a false lack of growth. Growth can be very sensitive to those sizes: making one residue 7% smaller cut one cycle's a hundredfold, and giving fragments that differ only in H their own sizes, in place of one, moved some onsets by over 200 K, in several functionals alike. Growth counts as the film's where it's near its composition, the precursor doesn't go on depositing with its residues, and no one foreign solid stays favoured, with over one atom a nm² of its foreign elements on the face, through all the doses (in unlimited growth, the precursor's) of the last cycle, or of most of the last ones where they swing. One usually is after some dose, so a real film may be impure. Growth doesn't count as self-limited where a longer dose of the precursor, or of a co-reactant with Al or Zn, was found to raise the deposit steeply, to several layers. All four functionals put every checked deposition from a halide, a carbonyl or RuO4 too far uphill, by about half of its enthalpy's mean size, so a lack of growth, or etching, may be false even where they agree. This model missed our pass mark against published processes (70% of each outcome right, and temperatures within 50 K, better than guessing their median and 75% in order). So did an earlier version, whose cases guided its changes. It ran at its own doses, on flat faces, and is fitted to no case, but wasn't built blind to any. Growth counted, self-limited or not, at any temperature that the paper tried, unless one foreign solid stayed favoured. The figures are rev-vdW-DF2's. Its new cases are too few for a pass. Of 6 processes that grew the metal, it grew it in 3, but all of those are just old cases with one more dose. In 6 that grew an oxide or a nitride, it grew no metal, but nothing else either. For 7 precursors, its temperatures of decomposition were a mean 219 K from the published ones (42% of the absolute temperature; +162 K with its sign), or 120 K (23%; +40 K) if their carbon can become graphite, against 85 K for guessing their median. Many of the published ones are only upper bounds, and one is disputed. On the old cases, which are no test of the changes, it grew the metal in 19 of the 24 that did (RPBE in 4, and rev-vdW-DF2 in 2 if every adsorbate crowds every other), and wrongly in 3 of the 11 that didn't. It was off by 78 K (16%; +58 K) in 18 lowest reported temperatures of growth, against 47 K for guessing, and by 267 K (50%; +255 K) in 8 of decomposition, or 126 K (24%; +37 K) with graphite, against 86 K. Temperatures outside 50 to 650 °C count as those ends, and without graphite 9 of the 15 precursors didn't decompose below 650 °C. Most of the processes that grew the metal burn the ligands of Ru, Rh or Ir, and none confirms the model's growth from a chloride, or of a silicide or an aluminide. The model also missed our pass mark on published processes for Co, Cu, Ni, Pt, W and four nitrides, with no silicide or aluminide among them. They were listed beforehand, but the model was then changed after runs on closely related cycles, and a few weren't calculated. In rev-vdW-DF2 it grew the metal in 13 of 15 that did (7 if every adsorbate crowds every other, and 4 in RPBE), though two of those were only a Cu precursor's own decomposition. The count stayed at 13 until more of nitrogen's steps were added, which made it 14, but that came after these results had been seen, so the gain is no test. It grew the metal in just 2 of 12 more that had been set aside as poorer tests. It grew a conducting nitride in 2 of 10 that did, and only from 450 °C. Of 28 that gave an oxide, another nitride or nothing, it wrongly grew the conductor in 11 (4 with that crowding), and nothing in 14. With O₂ or O₃ as the only co-reactant, all 12 processes of Co, Cu, Ni and W really gave oxides, but it gave the metal in 7. It was off by a mean 122 K (23% of the absolute temperature; +89 K with its sign) in 11 lowest reported temperatures of growth, most of all on the nitrides, against 79 K for guessing their median. In 11 temperatures of decomposition, many only bounds and none on Cu or Ni, it was off by 264 K (51%; +264 K), or 135 K (26%; +84 K) with graphite, against 66 K. Those figures count as 650 °C the 2 that didn't grow below that, and the 7 that didn't decompose (1 with graphite)."], "members": [{"member": "Cu(P(CH3)3)(acac)", "note": "No temperature can be given in RPBE. Perhaps lower in rev-vdW-DF2, r²SCAN+rVV10 and optB88-vdW. The precursor's carbon has no sink in the model's main runs, so any that stays shuts the face, and limits the growth by assumption. A lack of deposition by the precursor alone, or a window's upper end, is therefore no sign that it's stable. In the other limit, if its carbon can also become graphite with no barrier, which may be too easy, the precursor alone first goes on depositing at 50 °C in rev-vdW-DF2. Only bare C atoms and chains become graphite, so any other fragments can jam the face, and delay that by over 100 K.", "rev-vdW-DF2": 323.0, "r²SCAN+rVV10": 323.0, "optB88-vdW": 323.0}, {"member": "Cu(P(CH3)3)Cp", "note": "No temperature can be given in rev-vdW-DF2, r²SCAN+rVV10, optB88-vdW and RPBE. As the precursor lands, a ligand already lets go of much of its hold on the metal, so its binding includes that, and its first barriers aren't those of the whole molecule. Whether a search finds such a form is partly chance, and can make similar precursors' binding differ by over 2 eV. The precursor's carbon has no sink in the model's main runs, so any that stays shuts the face, and limits the growth by assumption. A lack of deposition by the precursor alone, or a window's upper end, is therefore no sign that it's stable. In the other limit, if its carbon can also become graphite with no barrier, which may be too easy, the precursor alone first goes on depositing at 400 °C in rev-vdW-DF2. Only bare C atoms and chains become graphite, so any other fragments can jam the face, and delay that by over 100 K."}, {"member": "Cu(acac)2", "note": "No temperature can be given in RPBE. With shared crowding, none. As the precursor lands, a ligand already lets go of much of its hold on the metal, so its binding includes that, and its first barriers aren't those of the whole molecule. Whether a search finds such a form is partly chance, and can make similar precursors' binding differ by over 2 eV. The precursor's carbon has no sink in the model's main runs, so any that stays shuts the face, and limits the growth by assumption. A lack of deposition by the precursor alone, or a window's upper end, is therefore no sign that it's stable. In the other limit, if its carbon can also become graphite with no barrier, which may be too easy, the precursor alone first goes on depositing at 450 °C in rev-vdW-DF2. Only bare C atoms and chains become graphite, so any other fragments can jam the face, and delay that by over 100 K.", "rev-vdW-DF2": 923.0, "r²SCAN+rVV10": 923.0, "optB88-vdW": 923.0}, {"member": "Cu(dmap)2", "note": "No temperature can be given in RPBE. Perhaps lower in rev-vdW-DF2, r²SCAN+rVV10 and optB88-vdW. Published ALD with this precursor runs at 80 to 175 °C, so any deposition by itself there, and the unlimited growth that follows from it, are probably false. As the precursor lands, a ligand already lets go of much of its hold on the metal, so its binding includes that, and its first barriers aren't those of the whole molecule. Whether a search finds such a form is partly chance, and can make similar precursors' binding differ by over 2 eV. The precursor's carbon has no sink in the model's main runs, so any that stays shuts the face, and limits the growth by assumption. A lack of deposition by the precursor alone, or a window's upper end, is therefore no sign that it's stable. In the other limit, if its carbon can also become graphite with no barrier, which may be too easy, the precursor alone first goes on depositing at 50 °C in rev-vdW-DF2. Only bare C atoms and chains become graphite, so any other fragments can jam the face, and delay that by over 100 K. Near or below the simulated amounts of N*, DFT's layers rebuild the face or react, so their saturation is unsure, and a real face may go on reacting.", "rev-vdW-DF2": 323.0, "r²SCAN+rVV10": 323.0, "optB88-vdW": 323.0}, {"member": "Cu(hfac)(cod)", "note": "No temperature can be given in RPBE. Perhaps lower in rev-vdW-DF2, r²SCAN+rVV10 and optB88-vdW. As the precursor lands, a ligand already lets go of much of its hold on the metal, so its binding includes that, and its first barriers aren't those of the whole molecule. Whether a search finds such a form is partly chance, and can make similar precursors' binding differ by over 2 eV. The precursor's carbon has no sink in the model's main runs, so any that stays shuts the face, and limits the growth by assumption. A lack of deposition by the precursor alone, or a window's upper end, is therefore no sign that it's stable. In the other limit, if its carbon can also become graphite with no barrier, which may be too easy, the precursor alone first goes on depositing at 50 °C in rev-vdW-DF2. Only bare C atoms and chains become graphite, so any other fragments can jam the face, and delay that by over 100 K.", "rev-vdW-DF2": 323.0, "r²SCAN+rVV10": 323.0, "optB88-vdW": 323.0}, {"member": "Cu(hfac)(vtms)", "note": "No temperature can be given in rev-vdW-DF2, r²SCAN+rVV10, optB88-vdW and RPBE. The precursor's carbon has no sink in the model's main runs, so any that stays shuts the face, and limits the growth by assumption. A lack of deposition by the precursor alone, or a window's upper end, is therefore no sign that it's stable. In the other limit, if its carbon can also become graphite with no barrier, which may be too easy, the precursor alone still stops up to 650 °C in rev-vdW-DF2. Other residues, or fragments that don't reach bare C, can still shut the face, so that is no sign of stability either."}, {"member": "Cu(hfac)2", "note": "No temperature can be given in rev-vdW-DF2, r²SCAN+rVV10, optB88-vdW and RPBE. As the precursor lands, a ligand already lets go of much of its hold on the metal, so its binding includes that, and its first barriers aren't those of the whole molecule. Whether a search finds such a form is partly chance, and can make similar precursors' binding differ by over 2 eV. The precursor's carbon has no sink in the model's main runs, so any that stays shuts the face, and limits the growth by assumption. A lack of deposition by the precursor alone, or a window's upper end, is therefore no sign that it's stable. In the other limit, if its carbon can also become graphite with no barrier, which may be too easy, the precursor alone still stops up to 650 °C in rev-vdW-DF2. Other residues, or fragments that don't reach bare C, can still shut the face, so that is no sign of stability either."}, {"member": "[Cu(Me-amd)]2", "note": "As the precursor lands, a ligand already lets go of much of its hold on the metal, so its binding includes that, and its first barriers aren't those of the whole molecule. Whether a search finds such a form is partly chance, and can make similar precursors' binding differ by over 2 eV. The precursor's carbon has no sink in the model's main runs, so any that stays shuts the face, and limits the growth by assumption. A lack of deposition by the precursor alone, or a window's upper end, is therefore no sign that it's stable. In the other limit, if its carbon can also become graphite with no barrier, which may be too easy, the precursor alone first goes on depositing at 125 °C in rev-vdW-DF2. Only bare C atoms and chains become graphite, so any other fragments can jam the face, and delay that by over 100 K. Near or below the simulated amounts of N*, DFT's layers rebuild the face or react, so their saturation is unsure, and a real face may go on reacting.", "rev-vdW-DF2": 398.0, "r²SCAN+rVV10": 348.0, "optB88-vdW": 398.0, "RPBE": 698.0}, {"member": "[Cu(iPr-amd)]2", "note": "No temperature can be given in RPBE. Perhaps lower in rev-vdW-DF2, r²SCAN+rVV10 and optB88-vdW. As the precursor lands, a ligand already lets go of much of its hold on the metal, so its binding includes that, and its first barriers aren't those of the whole molecule. Whether a search finds such a form is partly chance, and can make similar precursors' binding differ by over 2 eV. The precursor's carbon has no sink in the model's main runs, so any that stays shuts the face, and limits the growth by assumption. A lack of deposition by the precursor alone, or a window's upper end, is therefore no sign that it's stable. In the other limit, if its carbon can also become graphite with no barrier, which may be too easy, the precursor alone first goes on depositing at 50 °C in rev-vdW-DF2. Only bare C atoms and chains become graphite, so any other fragments can jam the face, and delay that by over 100 K. Near or below the simulated amounts of N*, DFT's layers rebuild the face or react, so their saturation is unsure, and a real face may go on reacting.", "rev-vdW-DF2": 323.0, "r²SCAN+rVV10": 323.0, "optB88-vdW": 323.0}, {"member": "[CuCl]3", "note": "None up to 923 K in RPBE. For this halide the functionals may err downhill. rev-vdW-DF2's enthalpy of 1/4 [CuCl]4(g) → Cu(s) + 1/2 Cl2(g) at 25 °C is 0.72 eV, 28% under ωB97M-V's 1.00 (which uses the metal's measured sublimation), and optB88-vdW's is near it. So their growth, above all by the precursor alone, may be false or begin too cold. In rev-vdW-DF2 CuCl's dose is over 10,000 times its vapour pressure at 50 °C, so it would probably just condense there. The model doesn't let it, so any growth there may be false.", "rev-vdW-DF2": 773.0, "r²SCAN+rVV10": 798.0, "optB88-vdW": 798.0}, {"member": "[CuI]3", "note": "For this halide the functionals may err downhill. rev-vdW-DF2's enthalpy of 1/4 [CuI]4(g) → Cu(s) + 1/2 I2(g) at 25 °C is 0.16 eV, 62% under ωB97M-V's 0.42 (which uses the metal's measured sublimation), and optB88-vdW's is near it. So their growth, above all by the precursor alone, may be false or begin too cold. In rev-vdW-DF2 CuI's dose is over 10,000 times its vapour pressure at 50 to 175 °C, so it would probably just condense there. The model doesn't let it, so any growth there may be false.", "rev-vdW-DF2": 598.0, "r²SCAN+rVV10": 673.0, "optB88-vdW": 598.0, "RPBE": 548.0}], "agreement": {"margin": 25.0, "all methods but RPBE": {"on_each_member's_sign": {"agree": 8, "disagree": 0}, "on_each_pair's_order": {"agree": 18, "disagree": 0, "too_close_to_tell": 10}}, "all methods": {"on_each_member's_sign": {"agree": 8, "disagree": 0}, "on_each_pair's_order": {"agree": 17, "disagree": 1, "too_close_to_tell": 10}}, "r²SCAN+rVV10 against rev-vdW-DF2": {"on_each_member's_sign": {"agree": 8, "disagree": 0}, "on_each_pair's_order": {"agree": 18, "disagree": 0, "too_close_to_tell": 10}, "mean_difference": 6.25, "mean_absolute_difference_as_percent_of_the_mean_size": 3.8, "mean_absolute_difference_in_changes_between_members_as_percent_of_their_mean_size": 13.6}, "optB88-vdW against rev-vdW-DF2": {"on_each_member's_sign": {"agree": 8, "disagree": 0}, "on_each_pair's_order": {"agree": 22, "disagree": 0, "too_close_to_tell": 6}, "mean_difference": 3.12, "mean_absolute_difference_as_percent_of_the_mean_size": 0.6, "mean_absolute_difference_in_changes_between_members_as_percent_of_their_mean_size": 2.4}, "RPBE against rev-vdW-DF2": {"on_each_member's_sign": {"agree": 2, "disagree": 0}, "on_each_pair's_order": {"agree": 0, "disagree": 1}, "mean_difference": 125.0, "mean_absolute_difference_as_percent_of_the_mean_size": 35.1, "mean_absolute_difference_in_changes_between_members_as_percent_of_their_mean_size": 175.0}}}, {"quantity": "the lowest temperature at which one dose of the precursor by itself leaves a C atom a nm² in broken ligands, in K", "methods_and_checks": ["Our own mean-field simulations of thermal ALD on one face of the film, every 25 °C from 50 to 650 °C, with rate constants from plane-wave DFT: rev-vdW-DF2's structures and vibrations, and each functional's single points. Doses are 10 Pa of the precursor for 2 s and 100 Pa of each co-reactant for 10 s. optB88-vdW is close kin to rev-vdW-DF2, and RPBE has no dispersion, which can give a molecule a false barrier to landing. The model has only the film's own surface and buries free carbon only where a quantity says so, so it can miss the decomposition that ends a real window. It assumes that by-products never return, so that an uphill cycle can run, that a dose of Si or B limits itself, and that just one layer of a compound film can react in a cycle, and mixes freely. It also assumes that H and a co-reactant's own species don't crowd the precursor's, though in DFT's layers they do. Many windows rest on that, so a note gives rev-vdW-DF2's value with shared crowding where it differs. Each cycle has its own list of steps, whose choice can change a carbon-bearing precursor's growth hundreds of times, and decide whether there is any. A full layer can jam, since a step's products need their whole size in it, which can give a false lack of growth. Growth can be very sensitive to those sizes: making one residue 7% smaller cut one cycle's a hundredfold, and giving fragments that differ only in H their own sizes, in place of one, moved some onsets by over 200 K, in several functionals alike. Growth counts as the film's where it's near its composition, the precursor doesn't go on depositing with its residues, and no one foreign solid stays favoured, with over one atom a nm² of its foreign elements on the face, through all the doses (in unlimited growth, the precursor's) of the last cycle, or of most of the last ones where they swing. One usually is after some dose, so a real film may be impure. Growth doesn't count as self-limited where a longer dose of the precursor, or of a co-reactant with Al or Zn, was found to raise the deposit steeply, to several layers. All four functionals put every checked deposition from a halide, a carbonyl or RuO4 too far uphill, by about half of its enthalpy's mean size, so a lack of growth, or etching, may be false even where they agree. This model missed our pass mark against published processes (70% of each outcome right, and temperatures within 50 K, better than guessing their median and 75% in order). So did an earlier version, whose cases guided its changes. It ran at its own doses, on flat faces, and is fitted to no case, but wasn't built blind to any. Growth counted, self-limited or not, at any temperature that the paper tried, unless one foreign solid stayed favoured. The figures are rev-vdW-DF2's. Its new cases are too few for a pass. Of 6 processes that grew the metal, it grew it in 3, but all of those are just old cases with one more dose. In 6 that grew an oxide or a nitride, it grew no metal, but nothing else either. For 7 precursors, its temperatures of decomposition were a mean 219 K from the published ones (42% of the absolute temperature; +162 K with its sign), or 120 K (23%; +40 K) if their carbon can become graphite, against 85 K for guessing their median. Many of the published ones are only upper bounds, and one is disputed. On the old cases, which are no test of the changes, it grew the metal in 19 of the 24 that did (RPBE in 4, and rev-vdW-DF2 in 2 if every adsorbate crowds every other), and wrongly in 3 of the 11 that didn't. It was off by 78 K (16%; +58 K) in 18 lowest reported temperatures of growth, against 47 K for guessing, and by 267 K (50%; +255 K) in 8 of decomposition, or 126 K (24%; +37 K) with graphite, against 86 K. Temperatures outside 50 to 650 °C count as those ends, and without graphite 9 of the 15 precursors didn't decompose below 650 °C. Most of the processes that grew the metal burn the ligands of Ru, Rh or Ir, and none confirms the model's growth from a chloride, or of a silicide or an aluminide. The model also missed our pass mark on published processes for Co, Cu, Ni, Pt, W and four nitrides, with no silicide or aluminide among them. They were listed beforehand, but the model was then changed after runs on closely related cycles, and a few weren't calculated. In rev-vdW-DF2 it grew the metal in 13 of 15 that did (7 if every adsorbate crowds every other, and 4 in RPBE), though two of those were only a Cu precursor's own decomposition. The count stayed at 13 until more of nitrogen's steps were added, which made it 14, but that came after these results had been seen, so the gain is no test. It grew the metal in just 2 of 12 more that had been set aside as poorer tests. It grew a conducting nitride in 2 of 10 that did, and only from 450 °C. Of 28 that gave an oxide, another nitride or nothing, it wrongly grew the conductor in 11 (4 with that crowding), and nothing in 14. With O₂ or O₃ as the only co-reactant, all 12 processes of Co, Cu, Ni and W really gave oxides, but it gave the metal in 7. It was off by a mean 122 K (23% of the absolute temperature; +89 K with its sign) in 11 lowest reported temperatures of growth, most of all on the nitrides, against 79 K for guessing their median. In 11 temperatures of decomposition, many only bounds and none on Cu or Ni, it was off by 264 K (51%; +264 K), or 135 K (26%; +84 K) with graphite, against 66 K. Those figures count as 650 °C the 2 that didn't grow below that, and the 7 that didn't decompose (1 with graphite)."], "members": [{"member": "Cu(P(CH3)3)(acac)", "note": "None up to 923 K in RPBE. Perhaps lower in r²SCAN+rVV10. The precursor's carbon has no sink in the model's main runs, so any that stays shuts the face, and limits the growth by assumption. A lack of deposition by the precursor alone, or a window's upper end, is therefore no sign that it's stable. In the other limit, if its carbon can also become graphite with no barrier, which may be too easy, the precursor alone first goes on depositing at 50 °C in rev-vdW-DF2. Only bare C atoms and chains become graphite, so any other fragments can jam the face, and delay that by over 100 K.", "rev-vdW-DF2": 398.0, "r²SCAN+rVV10": 323.0, "optB88-vdW": 448.0}, {"member": "Cu(P(CH3)3)Cp", "note": "None up to 923 K in RPBE. With shared crowding, 623 K. As the precursor lands, a ligand already lets go of much of its hold on the metal, so its binding includes that, and its first barriers aren't those of the whole molecule. Whether a search finds such a form is partly chance, and can make similar precursors' binding differ by over 2 eV. The precursor's carbon has no sink in the model's main runs, so any that stays shuts the face, and limits the growth by assumption. A lack of deposition by the precursor alone, or a window's upper end, is therefore no sign that it's stable. In the other limit, if its carbon can also become graphite with no barrier, which may be too easy, the precursor alone first goes on depositing at 400 °C in rev-vdW-DF2. Only bare C atoms and chains become graphite, so any other fragments can jam the face, and delay that by over 100 K.", "rev-vdW-DF2": 598.0, "r²SCAN+rVV10": 598.0, "optB88-vdW": 623.0}, {"member": "Cu(acac)2", "note": "None up to 923 K in RPBE. Perhaps lower in r²SCAN+rVV10. As the precursor lands, a ligand already lets go of much of its hold on the metal, so its binding includes that, and its first barriers aren't those of the whole molecule. Whether a search finds such a form is partly chance, and can make similar precursors' binding differ by over 2 eV. The precursor's carbon has no sink in the model's main runs, so any that stays shuts the face, and limits the growth by assumption. A lack of deposition by the precursor alone, or a window's upper end, is therefore no sign that it's stable. In the other limit, if its carbon can also become graphite with no barrier, which may be too easy, the precursor alone first goes on depositing at 450 °C in rev-vdW-DF2. Only bare C atoms and chains become graphite, so any other fragments can jam the face, and delay that by over 100 K.", "rev-vdW-DF2": 398.0, "r²SCAN+rVV10": 323.0, "optB88-vdW": 448.0}, {"member": "Cu(dmap)2", "note": "None up to 923 K in rev-vdW-DF2, optB88-vdW and RPBE. Published ALD with this precursor runs at 80 to 175 °C, so any deposition by itself there, and the unlimited growth that follows from it, are probably false. As the precursor lands, a ligand already lets go of much of its hold on the metal, so its binding includes that, and its first barriers aren't those of the whole molecule. Whether a search finds such a form is partly chance, and can make similar precursors' binding differ by over 2 eV. The precursor's carbon has no sink in the model's main runs, so any that stays shuts the face, and limits the growth by assumption. A lack of deposition by the precursor alone, or a window's upper end, is therefore no sign that it's stable. In the other limit, if its carbon can also become graphite with no barrier, which may be too easy, the precursor alone first goes on depositing at 50 °C in rev-vdW-DF2. Only bare C atoms and chains become graphite, so any other fragments can jam the face, and delay that by over 100 K. Near or below the simulated amounts of N*, DFT's layers rebuild the face or react, so their saturation is unsure, and a real face may go on reacting.", "r²SCAN+rVV10": 698.0}, {"member": "Cu(hfac)(cod)", "note": "None up to 923 K in RPBE. As the precursor lands, a ligand already lets go of much of its hold on the metal, so its binding includes that, and its first barriers aren't those of the whole molecule. Whether a search finds such a form is partly chance, and can make similar precursors' binding differ by over 2 eV. The precursor's carbon has no sink in the model's main runs, so any that stays shuts the face, and limits the growth by assumption. A lack of deposition by the precursor alone, or a window's upper end, is therefore no sign that it's stable. In the other limit, if its carbon can also become graphite with no barrier, which may be too easy, the precursor alone first goes on depositing at 50 °C in rev-vdW-DF2. Only bare C atoms and chains become graphite, so any other fragments can jam the face, and delay that by over 100 K.", "r²SCAN+rVV10": 348.0, "optB88-vdW": 398.0}, {"member": "Cu(hfac)(vtms)", "note": "None up to 923 K in RPBE. The precursor's carbon has no sink in the model's main runs, so any that stays shuts the face, and limits the growth by assumption. A lack of deposition by the precursor alone, or a window's upper end, is therefore no sign that it's stable. In the other limit, if its carbon can also become graphite with no barrier, which may be too easy, the precursor alone still stops up to 650 °C in rev-vdW-DF2. Other residues, or fragments that don't reach bare C, can still shut the face, so that is no sign of stability either.", "r²SCAN+rVV10": 348.0, "optB88-vdW": 398.0}, {"member": "Cu(hfac)2", "note": "None up to 923 K in RPBE. As the precursor lands, a ligand already lets go of much of its hold on the metal, so its binding includes that, and its first barriers aren't those of the whole molecule. Whether a search finds such a form is partly chance, and can make similar precursors' binding differ by over 2 eV. The precursor's carbon has no sink in the model's main runs, so any that stays shuts the face, and limits the growth by assumption. A lack of deposition by the precursor alone, or a window's upper end, is therefore no sign that it's stable. In the other limit, if its carbon can also become graphite with no barrier, which may be too easy, the precursor alone still stops up to 650 °C in rev-vdW-DF2. Other residues, or fragments that don't reach bare C, can still shut the face, so that is no sign of stability either.", "optB88-vdW": 398.0}, {"member": "[Cu(Me-amd)]2", "note": "None up to 923 K in RPBE. As the precursor lands, a ligand already lets go of much of its hold on the metal, so its binding includes that, and its first barriers aren't those of the whole molecule. Whether a search finds such a form is partly chance, and can make similar precursors' binding differ by over 2 eV. The precursor's carbon has no sink in the model's main runs, so any that stays shuts the face, and limits the growth by assumption. A lack of deposition by the precursor alone, or a window's upper end, is therefore no sign that it's stable. In the other limit, if its carbon can also become graphite with no barrier, which may be too easy, the precursor alone first goes on depositing at 125 °C in rev-vdW-DF2. Only bare C atoms and chains become graphite, so any other fragments can jam the face, and delay that by over 100 K. Near or below the simulated amounts of N*, DFT's layers rebuild the face or react, so their saturation is unsure, and a real face may go on reacting.", "rev-vdW-DF2": 398.0, "r²SCAN+rVV10": 423.0, "optB88-vdW": 698.0}, {"member": "[Cu(iPr-amd)]2", "note": "Perhaps lower in rev-vdW-DF2 and r²SCAN+rVV10. As the precursor lands, a ligand already lets go of much of its hold on the metal, so its binding includes that, and its first barriers aren't those of the whole molecule. Whether a search finds such a form is partly chance, and can make similar precursors' binding differ by over 2 eV. The precursor's carbon has no sink in the model's main runs, so any that stays shuts the face, and limits the growth by assumption. A lack of deposition by the precursor alone, or a window's upper end, is therefore no sign that it's stable. In the other limit, if its carbon can also become graphite with no barrier, which may be too easy, the precursor alone first goes on depositing at 50 °C in rev-vdW-DF2. Only bare C atoms and chains become graphite, so any other fragments can jam the face, and delay that by over 100 K. Near or below the simulated amounts of N*, DFT's layers rebuild the face or react, so their saturation is unsure, and a real face may go on reacting.", "rev-vdW-DF2": 323.0, "r²SCAN+rVV10": 323.0, "optB88-vdW": 348.0, "RPBE": 723.0}]}, {"quantity": "the lowest temperature at which the precursor by itself goes on depositing if its carbon can also become graphite with no barrier, in K", "methods_and_checks": ["Our own mean-field simulations of thermal ALD on one face of the film, every 25 °C from 50 to 650 °C, with rate constants from plane-wave DFT: rev-vdW-DF2's structures and vibrations, and each functional's single points. Doses are 10 Pa of the precursor for 2 s and 100 Pa of each co-reactant for 10 s. optB88-vdW is close kin to rev-vdW-DF2, and RPBE has no dispersion, which can give a molecule a false barrier to landing. The model has only the film's own surface and buries free carbon only where a quantity says so, so it can miss the decomposition that ends a real window. It assumes that by-products never return, so that an uphill cycle can run, that a dose of Si or B limits itself, and that just one layer of a compound film can react in a cycle, and mixes freely. It also assumes that H and a co-reactant's own species don't crowd the precursor's, though in DFT's layers they do. Many windows rest on that, so a note gives rev-vdW-DF2's value with shared crowding where it differs. Each cycle has its own list of steps, whose choice can change a carbon-bearing precursor's growth hundreds of times, and decide whether there is any. A full layer can jam, since a step's products need their whole size in it, which can give a false lack of growth. Growth can be very sensitive to those sizes: making one residue 7% smaller cut one cycle's a hundredfold, and giving fragments that differ only in H their own sizes, in place of one, moved some onsets by over 200 K, in several functionals alike. Growth counts as the film's where it's near its composition, the precursor doesn't go on depositing with its residues, and no one foreign solid stays favoured, with over one atom a nm² of its foreign elements on the face, through all the doses (in unlimited growth, the precursor's) of the last cycle, or of most of the last ones where they swing. One usually is after some dose, so a real film may be impure. Growth doesn't count as self-limited where a longer dose of the precursor, or of a co-reactant with Al or Zn, was found to raise the deposit steeply, to several layers. All four functionals put every checked deposition from a halide, a carbonyl or RuO4 too far uphill, by about half of its enthalpy's mean size, so a lack of growth, or etching, may be false even where they agree. This model missed our pass mark against published processes (70% of each outcome right, and temperatures within 50 K, better than guessing their median and 75% in order). So did an earlier version, whose cases guided its changes. It ran at its own doses, on flat faces, and is fitted to no case, but wasn't built blind to any. Growth counted, self-limited or not, at any temperature that the paper tried, unless one foreign solid stayed favoured. The figures are rev-vdW-DF2's. Its new cases are too few for a pass. Of 6 processes that grew the metal, it grew it in 3, but all of those are just old cases with one more dose. In 6 that grew an oxide or a nitride, it grew no metal, but nothing else either. For 7 precursors, its temperatures of decomposition were a mean 219 K from the published ones (42% of the absolute temperature; +162 K with its sign), or 120 K (23%; +40 K) if their carbon can become graphite, against 85 K for guessing their median. Many of the published ones are only upper bounds, and one is disputed. On the old cases, which are no test of the changes, it grew the metal in 19 of the 24 that did (RPBE in 4, and rev-vdW-DF2 in 2 if every adsorbate crowds every other), and wrongly in 3 of the 11 that didn't. It was off by 78 K (16%; +58 K) in 18 lowest reported temperatures of growth, against 47 K for guessing, and by 267 K (50%; +255 K) in 8 of decomposition, or 126 K (24%; +37 K) with graphite, against 86 K. Temperatures outside 50 to 650 °C count as those ends, and without graphite 9 of the 15 precursors didn't decompose below 650 °C. Most of the processes that grew the metal burn the ligands of Ru, Rh or Ir, and none confirms the model's growth from a chloride, or of a silicide or an aluminide. The model also missed our pass mark on published processes for Co, Cu, Ni, Pt, W and four nitrides, with no silicide or aluminide among them. They were listed beforehand, but the model was then changed after runs on closely related cycles, and a few weren't calculated. In rev-vdW-DF2 it grew the metal in 13 of 15 that did (7 if every adsorbate crowds every other, and 4 in RPBE), though two of those were only a Cu precursor's own decomposition. The count stayed at 13 until more of nitrogen's steps were added, which made it 14, but that came after these results had been seen, so the gain is no test. It grew the metal in just 2 of 12 more that had been set aside as poorer tests. It grew a conducting nitride in 2 of 10 that did, and only from 450 °C. Of 28 that gave an oxide, another nitride or nothing, it wrongly grew the conductor in 11 (4 with that crowding), and nothing in 14. With O₂ or O₃ as the only co-reactant, all 12 processes of Co, Cu, Ni and W really gave oxides, but it gave the metal in 7. It was off by a mean 122 K (23% of the absolute temperature; +89 K with its sign) in 11 lowest reported temperatures of growth, most of all on the nitrides, against 79 K for guessing their median. In 11 temperatures of decomposition, many only bounds and none on Cu or Ni, it was off by 264 K (51%; +264 K), or 135 K (26%; +84 K) with graphite, against 66 K. Those figures count as 650 °C the 2 that didn't grow below that, and the 7 that didn't decompose (1 with graphite)."], "members": [{"member": "Cu(P(CH3)3)(acac)", "note": "No temperature can be given in RPBE. Perhaps lower in rev-vdW-DF2, r²SCAN+rVV10 and optB88-vdW. The precursor's carbon has no sink in the model's main runs, so any that stays shuts the face, and limits the growth by assumption. A lack of deposition by the precursor alone, or a window's upper end, is therefore no sign that it's stable. In the other limit, if its carbon can also become graphite with no barrier, which may be too easy, the precursor alone first goes on depositing at 50 °C in rev-vdW-DF2. Only bare C atoms and chains become graphite, so any other fragments can jam the face, and delay that by over 100 K.", "rev-vdW-DF2": 323.0, "r²SCAN+rVV10": 323.0, "optB88-vdW": 323.0}, {"member": "Cu(P(CH3)3)Cp", "note": "No temperature can be given in RPBE. With shared crowding, 698 K. As the precursor lands, a ligand already lets go of much of its hold on the metal, so its binding includes that, and its first barriers aren't those of the whole molecule. Whether a search finds such a form is partly chance, and can make similar precursors' binding differ by over 2 eV. The precursor's carbon has no sink in the model's main runs, so any that stays shuts the face, and limits the growth by assumption. A lack of deposition by the precursor alone, or a window's upper end, is therefore no sign that it's stable. In the other limit, if its carbon can also become graphite with no barrier, which may be too easy, the precursor alone first goes on depositing at 400 °C in rev-vdW-DF2. Only bare C atoms and chains become graphite, so any other fragments can jam the face, and delay that by over 100 K.", "rev-vdW-DF2": 673.0, "r²SCAN+rVV10": 673.0, "optB88-vdW": 673.0}, {"member": "Cu(acac)2", "note": "No temperature can be given in RPBE. As the precursor lands, a ligand already lets go of much of its hold on the metal, so its binding includes that, and its first barriers aren't those of the whole molecule. Whether a search finds such a form is partly chance, and can make similar precursors' binding differ by over 2 eV. The precursor's carbon has no sink in the model's main runs, so any that stays shuts the face, and limits the growth by assumption. A lack of deposition by the precursor alone, or a window's upper end, is therefore no sign that it's stable. In the other limit, if its carbon can also become graphite with no barrier, which may be too easy, the precursor alone first goes on depositing at 450 °C in rev-vdW-DF2. Only bare C atoms and chains become graphite, so any other fragments can jam the face, and delay that by over 100 K.", "rev-vdW-DF2": 723.0, "r²SCAN+rVV10": 723.0, "optB88-vdW": 723.0}, {"member": "Cu(dmap)2", "note": "No temperature can be given in RPBE. Perhaps lower in rev-vdW-DF2, r²SCAN+rVV10 and optB88-vdW. Published ALD with this precursor runs at 80 to 175 °C, so any deposition by itself there, and the unlimited growth that follows from it, are probably false. As the precursor lands, a ligand already lets go of much of its hold on the metal, so its binding includes that, and its first barriers aren't those of the whole molecule. Whether a search finds such a form is partly chance, and can make similar precursors' binding differ by over 2 eV. The precursor's carbon has no sink in the model's main runs, so any that stays shuts the face, and limits the growth by assumption. A lack of deposition by the precursor alone, or a window's upper end, is therefore no sign that it's stable. In the other limit, if its carbon can also become graphite with no barrier, which may be too easy, the precursor alone first goes on depositing at 50 °C in rev-vdW-DF2. Only bare C atoms and chains become graphite, so any other fragments can jam the face, and delay that by over 100 K. Near or below the simulated amounts of N*, DFT's layers rebuild the face or react, so their saturation is unsure, and a real face may go on reacting.", "rev-vdW-DF2": 323.0, "r²SCAN+rVV10": 323.0, "optB88-vdW": 323.0}, {"member": "Cu(hfac)(cod)", "note": "No temperature can be given in RPBE. Perhaps lower in rev-vdW-DF2, r²SCAN+rVV10 and optB88-vdW. As the precursor lands, a ligand already lets go of much of its hold on the metal, so its binding includes that, and its first barriers aren't those of the whole molecule. Whether a search finds such a form is partly chance, and can make similar precursors' binding differ by over 2 eV. The precursor's carbon has no sink in the model's main runs, so any that stays shuts the face, and limits the growth by assumption. A lack of deposition by the precursor alone, or a window's upper end, is therefore no sign that it's stable. In the other limit, if its carbon can also become graphite with no barrier, which may be too easy, the precursor alone first goes on depositing at 50 °C in rev-vdW-DF2. Only bare C atoms and chains become graphite, so any other fragments can jam the face, and delay that by over 100 K.", "rev-vdW-DF2": 323.0, "r²SCAN+rVV10": 323.0, "optB88-vdW": 323.0}, {"member": "Cu(hfac)(vtms)", "note": "No temperature can be given in rev-vdW-DF2, r²SCAN+rVV10, optB88-vdW and RPBE. The precursor's carbon has no sink in the model's main runs, so any that stays shuts the face, and limits the growth by assumption. A lack of deposition by the precursor alone, or a window's upper end, is therefore no sign that it's stable. In the other limit, if its carbon can also become graphite with no barrier, which may be too easy, the precursor alone still stops up to 650 °C in rev-vdW-DF2. Other residues, or fragments that don't reach bare C, can still shut the face, so that is no sign of stability either."}, {"member": "Cu(hfac)2", "note": "No temperature can be given in rev-vdW-DF2, r²SCAN+rVV10, optB88-vdW and RPBE. As the precursor lands, a ligand already lets go of much of its hold on the metal, so its binding includes that, and its first barriers aren't those of the whole molecule. Whether a search finds such a form is partly chance, and can make similar precursors' binding differ by over 2 eV. The precursor's carbon has no sink in the model's main runs, so any that stays shuts the face, and limits the growth by assumption. A lack of deposition by the precursor alone, or a window's upper end, is therefore no sign that it's stable. In the other limit, if its carbon can also become graphite with no barrier, which may be too easy, the precursor alone still stops up to 650 °C in rev-vdW-DF2. Other residues, or fragments that don't reach bare C, can still shut the face, so that is no sign of stability either."}, {"member": "[Cu(Me-amd)]2", "note": "As the precursor lands, a ligand already lets go of much of its hold on the metal, so its binding includes that, and its first barriers aren't those of the whole molecule. Whether a search finds such a form is partly chance, and can make similar precursors' binding differ by over 2 eV. The precursor's carbon has no sink in the model's main runs, so any that stays shuts the face, and limits the growth by assumption. A lack of deposition by the precursor alone, or a window's upper end, is therefore no sign that it's stable. In the other limit, if its carbon can also become graphite with no barrier, which may be too easy, the precursor alone first goes on depositing at 125 °C in rev-vdW-DF2. Only bare C atoms and chains become graphite, so any other fragments can jam the face, and delay that by over 100 K. Near or below the simulated amounts of N*, DFT's layers rebuild the face or react, so their saturation is unsure, and a real face may go on reacting.", "rev-vdW-DF2": 398.0, "r²SCAN+rVV10": 348.0, "optB88-vdW": 398.0, "RPBE": 698.0}, {"member": "[Cu(iPr-amd)]2", "note": "No temperature can be given in RPBE. Perhaps lower in rev-vdW-DF2, r²SCAN+rVV10 and optB88-vdW. As the precursor lands, a ligand already lets go of much of its hold on the metal, so its binding includes that, and its first barriers aren't those of the whole molecule. Whether a search finds such a form is partly chance, and can make similar precursors' binding differ by over 2 eV. The precursor's carbon has no sink in the model's main runs, so any that stays shuts the face, and limits the growth by assumption. A lack of deposition by the precursor alone, or a window's upper end, is therefore no sign that it's stable. In the other limit, if its carbon can also become graphite with no barrier, which may be too easy, the precursor alone first goes on depositing at 50 °C in rev-vdW-DF2. Only bare C atoms and chains become graphite, so any other fragments can jam the face, and delay that by over 100 K. Near or below the simulated amounts of N*, DFT's layers rebuild the face or react, so their saturation is unsure, and a real face may go on reacting.", "rev-vdW-DF2": 323.0, "r²SCAN+rVV10": 323.0, "optB88-vdW": 323.0}], "agreement": {"margin": 25.0, "all methods but RPBE": {"on_each_member's_sign": {"agree": 7, "disagree": 0}, "on_each_pair's_order": {"agree": 11, "disagree": 0, "too_close_to_tell": 10}}, "all methods": {"on_each_member's_sign": {"agree": 7, "disagree": 0}, "on_each_pair's_order": {"agree": 11, "disagree": 0, "too_close_to_tell": 10}}, "r²SCAN+rVV10 against rev-vdW-DF2": {"on_each_member's_sign": {"agree": 7, "disagree": 0}, "on_each_pair's_order": {"agree": 11, "disagree": 0, "too_close_to_tell": 10}, "mean_difference": -7.14, "mean_absolute_difference_as_percent_of_the_mean_size": 1.6, "mean_absolute_difference_in_changes_between_members_as_percent_of_their_mean_size": 7.6}, "optB88-vdW against rev-vdW-DF2": {"on_each_member's_sign": {"agree": 7, "disagree": 0}, "on_each_pair's_order": {"agree": 15, "disagree": 0, "too_close_to_tell": 6}, "mean_difference": 0.0, "mean_absolute_difference_as_percent_of_the_mean_size": 0.0, "mean_absolute_difference_in_changes_between_members_as_percent_of_their_mean_size": 0.0}}}, {"quantity": "the width of the film's window of self-limited growth up to 400 °C, in K (25 for each temperature in it)", "methods_and_checks": ["Our own mean-field simulations of thermal ALD on one face of the film, every 25 °C from 50 to 650 °C, with rate constants from plane-wave DFT: rev-vdW-DF2's structures and vibrations, and each functional's single points. Doses are 10 Pa of the precursor for 2 s and 100 Pa of each co-reactant for 10 s. optB88-vdW is close kin to rev-vdW-DF2, and RPBE has no dispersion, which can give a molecule a false barrier to landing. The model has only the film's own surface and buries free carbon only where a quantity says so, so it can miss the decomposition that ends a real window. It assumes that by-products never return, so that an uphill cycle can run, that a dose of Si or B limits itself, and that just one layer of a compound film can react in a cycle, and mixes freely. It also assumes that H and a co-reactant's own species don't crowd the precursor's, though in DFT's layers they do. Many windows rest on that, so a note gives rev-vdW-DF2's value with shared crowding where it differs. Each cycle has its own list of steps, whose choice can change a carbon-bearing precursor's growth hundreds of times, and decide whether there is any. A full layer can jam, since a step's products need their whole size in it, which can give a false lack of growth. Growth can be very sensitive to those sizes: making one residue 7% smaller cut one cycle's a hundredfold, and giving fragments that differ only in H their own sizes, in place of one, moved some onsets by over 200 K, in several functionals alike. Growth counts as the film's where it's near its composition, the precursor doesn't go on depositing with its residues, and no one foreign solid stays favoured, with over one atom a nm² of its foreign elements on the face, through all the doses (in unlimited growth, the precursor's) of the last cycle, or of most of the last ones where they swing. One usually is after some dose, so a real film may be impure. Growth doesn't count as self-limited where a longer dose of the precursor, or of a co-reactant with Al or Zn, was found to raise the deposit steeply, to several layers. All four functionals put every checked deposition from a halide, a carbonyl or RuO4 too far uphill, by about half of its enthalpy's mean size, so a lack of growth, or etching, may be false even where they agree. This model missed our pass mark against published processes (70% of each outcome right, and temperatures within 50 K, better than guessing their median and 75% in order). So did an earlier version, whose cases guided its changes. It ran at its own doses, on flat faces, and is fitted to no case, but wasn't built blind to any. Growth counted, self-limited or not, at any temperature that the paper tried, unless one foreign solid stayed favoured. The figures are rev-vdW-DF2's. Its new cases are too few for a pass. Of 6 processes that grew the metal, it grew it in 3, but all of those are just old cases with one more dose. In 6 that grew an oxide or a nitride, it grew no metal, but nothing else either. For 7 precursors, its temperatures of decomposition were a mean 219 K from the published ones (42% of the absolute temperature; +162 K with its sign), or 120 K (23%; +40 K) if their carbon can become graphite, against 85 K for guessing their median. Many of the published ones are only upper bounds, and one is disputed. On the old cases, which are no test of the changes, it grew the metal in 19 of the 24 that did (RPBE in 4, and rev-vdW-DF2 in 2 if every adsorbate crowds every other), and wrongly in 3 of the 11 that didn't. It was off by 78 K (16%; +58 K) in 18 lowest reported temperatures of growth, against 47 K for guessing, and by 267 K (50%; +255 K) in 8 of decomposition, or 126 K (24%; +37 K) with graphite, against 86 K. Temperatures outside 50 to 650 °C count as those ends, and without graphite 9 of the 15 precursors didn't decompose below 650 °C. Most of the processes that grew the metal burn the ligands of Ru, Rh or Ir, and none confirms the model's growth from a chloride, or of a silicide or an aluminide. The model also missed our pass mark on published processes for Co, Cu, Ni, Pt, W and four nitrides, with no silicide or aluminide among them. They were listed beforehand, but the model was then changed after runs on closely related cycles, and a few weren't calculated. In rev-vdW-DF2 it grew the metal in 13 of 15 that did (7 if every adsorbate crowds every other, and 4 in RPBE), though two of those were only a Cu precursor's own decomposition. The count stayed at 13 until more of nitrogen's steps were added, which made it 14, but that came after these results had been seen, so the gain is no test. It grew the metal in just 2 of 12 more that had been set aside as poorer tests. It grew a conducting nitride in 2 of 10 that did, and only from 450 °C. Of 28 that gave an oxide, another nitride or nothing, it wrongly grew the conductor in 11 (4 with that crowding), and nothing in 14. With O₂ or O₃ as the only co-reactant, all 12 processes of Co, Cu, Ni and W really gave oxides, but it gave the metal in 7. It was off by a mean 122 K (23% of the absolute temperature; +89 K with its sign) in 11 lowest reported temperatures of growth, most of all on the nitrides, against 79 K for guessing their median. In 11 temperatures of decomposition, many only bounds and none on Cu or Ni, it was off by 264 K (51%; +264 K), or 135 K (26%; +84 K) with graphite, against 66 K. Those figures count as 650 °C the 2 that didn't grow below that, and the 7 that didn't decompose (1 with graphite)."], "members": [{"member": "Cu(P(CH3)3)(acac)", "note": "The precursor's carbon has no sink in the model's main runs, so any that stays shuts the face, and limits the growth by assumption. A lack of deposition by the precursor alone, or a window's upper end, is therefore no sign that it's stable. In the other limit, if its carbon can also become graphite with no barrier, which may be too easy, the precursor alone first goes on depositing at 50 °C in rev-vdW-DF2. Only bare C atoms and chains become graphite, so any other fragments can jam the face, and delay that by over 100 K. Growth counts as self-limited at 450 to 625 °C in rev-vdW-DF2; 325 to 650 °C in r²SCAN+rVV10; 175, 250 and 500 to 600 °C in optB88-vdW, though it's unlimited at a lower temperature. Only thresholds tell the two apart, so it may still rise in step with the dose. Near or below the simulated amounts of N*, DFT's layers rebuild the face or react, so their saturation is unsure, and a real face may go on reacting.", "rev-vdW-DF2": 0.0, "r²SCAN+rVV10": 0.0, "optB88-vdW": 0.0, "RPBE": 0.0}, {"member": "Cu(P(CH3)3)Cp", "note": "With shared crowding, 100 K. At 325 °C rev-vdW-DF2 favours solid C after Cu(P(CH3)3)Cp, by 1.16 eV an atom; and Cu3N (which is unstable to its elements at 300 °C, and so stands for an impure film) after N2H4, by 0.04 eV an atom. The model keeps such atoms on top, for another dose to remove, so a real film may be less pure, or that solid. As the precursor lands, a ligand already lets go of much of its hold on the metal, so its binding includes that, and its first barriers aren't those of the whole molecule. Whether a search finds such a form is partly chance, and can make similar precursors' binding differ by over 2 eV. The precursor's carbon has no sink in the model's main runs, so any that stays shuts the face, and limits the growth by assumption. A lack of deposition by the precursor alone, or a window's upper end, is therefore no sign that it's stable. In the other limit, if its carbon can also become graphite with no barrier, which may be too easy, the precursor alone first goes on depositing at 400 °C in rev-vdW-DF2. Only bare C atoms and chains become graphite, so any other fragments can jam the face, and delay that by over 100 K. Near or below the simulated amounts of NH* and N*, DFT's layers rebuild the face or react, so their saturation is unsure, and a real face may go on reacting.", "rev-vdW-DF2": 200.0, "r²SCAN+rVV10": 25.0, "optB88-vdW": 100.0, "RPBE": 0.0}, {"member": "Cu(acac)2", "note": "At 375 °C rev-vdW-DF2 favours solid C after Cu(acac)2, by 1.07 eV an atom. The model keeps such atoms on top, for another dose to remove, so a real film may be less pure, or that solid. As the precursor lands, a ligand already lets go of much of its hold on the metal, so its binding includes that, and its first barriers aren't those of the whole molecule. Whether a search finds such a form is partly chance, and can make similar precursors' binding differ by over 2 eV. The precursor's carbon has no sink in the model's main runs, so any that stays shuts the face, and limits the growth by assumption. A lack of deposition by the precursor alone, or a window's upper end, is therefore no sign that it's stable. In the other limit, if its carbon can also become graphite with no barrier, which may be too easy, the precursor alone first goes on depositing at 450 °C in rev-vdW-DF2. Only bare C atoms and chains become graphite, so any other fragments can jam the face, and delay that by over 100 K. Near or below the simulated amounts of N*, DFT's layers rebuild the face or react, so their saturation is unsure, and a real face may go on reacting.", "rev-vdW-DF2": 75.0, "r²SCAN+rVV10": 0.0, "optB88-vdW": 100.0, "RPBE": 0.0}, {"member": "Cu(dmap)2", "note": "Published ALD with this precursor runs at 80 to 175 °C, so any deposition by itself there, and the unlimited growth that follows from it, are probably false. As the precursor lands, a ligand already lets go of much of its hold on the metal, so its binding includes that, and its first barriers aren't those of the whole molecule. Whether a search finds such a form is partly chance, and can make similar precursors' binding differ by over 2 eV. The precursor's carbon has no sink in the model's main runs, so any that stays shuts the face, and limits the growth by assumption. A lack of deposition by the precursor alone, or a window's upper end, is therefore no sign that it's stable. In the other limit, if its carbon can also become graphite with no barrier, which may be too easy, the precursor alone first goes on depositing at 50 °C in rev-vdW-DF2. Only bare C atoms and chains become graphite, so any other fragments can jam the face, and delay that by over 100 K. Near or below the simulated amounts of N*, DFT's layers rebuild the face or react, so their saturation is unsure, and a real face may go on reacting.", "rev-vdW-DF2": 0.0, "r²SCAN+rVV10": 0.0, "optB88-vdW": 0.0, "RPBE": 0.0}, {"member": "Cu(hfac)(cod)", "note": "As the precursor lands, a ligand already lets go of much of its hold on the metal, so its binding includes that, and its first barriers aren't those of the whole molecule. Whether a search finds such a form is partly chance, and can make similar precursors' binding differ by over 2 eV. The precursor's carbon has no sink in the model's main runs, so any that stays shuts the face, and limits the growth by assumption. A lack of deposition by the precursor alone, or a window's upper end, is therefore no sign that it's stable. In the other limit, if its carbon can also become graphite with no barrier, which may be too easy, the precursor alone first goes on depositing at 50 °C in rev-vdW-DF2. Only bare C atoms and chains become graphite, so any other fragments can jam the face, and delay that by over 100 K. Growth counts as self-limited at 125 to 225 and 450 to 650 °C in rev-vdW-DF2; 475 to 650 °C in r²SCAN+rVV10; 225 and 400 to 650 °C in optB88-vdW, though it's unlimited at a lower temperature. Only thresholds tell the two apart, so it may still rise in step with the dose. Near or below the simulated amounts of N*, DFT's layers rebuild the face or react, so their saturation is unsure, and a real face may go on reacting.", "rev-vdW-DF2": 0.0, "r²SCAN+rVV10": 0.0, "optB88-vdW": 0.0, "RPBE": 0.0}, {"member": "Cu(hfac)(vtms)", "note": "The precursor's carbon has no sink in the model's main runs, so any that stays shuts the face, and limits the growth by assumption. A lack of deposition by the precursor alone, or a window's upper end, is therefore no sign that it's stable. In the other limit, if its carbon can also become graphite with no barrier, which may be too easy, the precursor alone still stops up to 650 °C in rev-vdW-DF2. Other residues, or fragments that don't reach bare C, can still shut the face, so that is no sign of stability either. Near or below the simulated amounts of N*, DFT's layers rebuild the face or react, so their saturation is unsure, and a real face may go on reacting.", "rev-vdW-DF2": 0.0, "r²SCAN+rVV10": 0.0, "optB88-vdW": 0.0, "RPBE": 0.0}, {"member": "Cu(hfac)2", "note": "As the precursor lands, a ligand already lets go of much of its hold on the metal, so its binding includes that, and its first barriers aren't those of the whole molecule. Whether a search finds such a form is partly chance, and can make similar precursors' binding differ by over 2 eV. The precursor's carbon has no sink in the model's main runs, so any that stays shuts the face, and limits the growth by assumption. A lack of deposition by the precursor alone, or a window's upper end, is therefore no sign that it's stable. In the other limit, if its carbon can also become graphite with no barrier, which may be too easy, the precursor alone still stops up to 650 °C in rev-vdW-DF2. Other residues, or fragments that don't reach bare C, can still shut the face, so that is no sign of stability either. Near or below the simulated amounts of N*, DFT's layers rebuild the face or react, so their saturation is unsure, and a real face may go on reacting.", "rev-vdW-DF2": 0.0, "r²SCAN+rVV10": 0.0, "optB88-vdW": 0.0, "RPBE": 0.0}, {"member": "[Cu(Me-amd)]2", "note": "As the precursor lands, a ligand already lets go of much of its hold on the metal, so its binding includes that, and its first barriers aren't those of the whole molecule. Whether a search finds such a form is partly chance, and can make similar precursors' binding differ by over 2 eV. The precursor's carbon has no sink in the model's main runs, so any that stays shuts the face, and limits the growth by assumption. A lack of deposition by the precursor alone, or a window's upper end, is therefore no sign that it's stable. In the other limit, if its carbon can also become graphite with no barrier, which may be too easy, the precursor alone first goes on depositing at 125 °C in rev-vdW-DF2. Only bare C atoms and chains become graphite, so any other fragments can jam the face, and delay that by over 100 K. Near or below the simulated amounts of N*, DFT's layers rebuild the face or react, so their saturation is unsure, and a real face may go on reacting.", "rev-vdW-DF2": 0.0, "r²SCAN+rVV10": 0.0, "optB88-vdW": 0.0, "RPBE": 0.0}, {"member": "[Cu(iPr-amd)]2", "note": "As the precursor lands, a ligand already lets go of much of its hold on the metal, so its binding includes that, and its first barriers aren't those of the whole molecule. Whether a search finds such a form is partly chance, and can make similar precursors' binding differ by over 2 eV. The precursor's carbon has no sink in the model's main runs, so any that stays shuts the face, and limits the growth by assumption. A lack of deposition by the precursor alone, or a window's upper end, is therefore no sign that it's stable. In the other limit, if its carbon can also become graphite with no barrier, which may be too easy, the precursor alone first goes on depositing at 50 °C in rev-vdW-DF2. Only bare C atoms and chains become graphite, so any other fragments can jam the face, and delay that by over 100 K. Near or below the simulated amounts of N*, DFT's layers rebuild the face or react, so their saturation is unsure, and a real face may go on reacting.", "rev-vdW-DF2": 0.0, "r²SCAN+rVV10": 0.0, "optB88-vdW": 0.0, "RPBE": 0.0}, {"member": "[CuCl]3", "note": "With shared crowding, 125 K. At 325 °C rev-vdW-DF2 favours solid Cu3N (which is unstable to its elements at 300 °C, and so stands for an impure film) after N2H4, by 0.04 eV an atom. The model keeps such atoms on top, for another dose to remove, so a real film may be less pure, or that solid. For this halide the functionals may err downhill. rev-vdW-DF2's enthalpy of 1/4 [CuCl]4(g) → Cu(s) + 1/2 Cl2(g) at 25 °C is 0.72 eV, 28% under ωB97M-V's 1.00 (which uses the metal's measured sublimation), and optB88-vdW's is near it. So their growth, above all by the precursor alone, may be false or begin too cold. In rev-vdW-DF2 CuCl's dose is over 10,000 times its vapour pressure at 50 °C, so it would probably just condense there. The model doesn't let it, so any growth there may be false. Near or below the simulated amounts of NH* and N*, DFT's layers rebuild the face or react, so their saturation is unsure, and a real face may go on reacting.", "rev-vdW-DF2": 175.0, "r²SCAN+rVV10": 100.0, "optB88-vdW": 100.0, "RPBE": 0.0}, {"member": "[CuI]3", "note": "For this halide the functionals may err downhill. rev-vdW-DF2's enthalpy of 1/4 [CuI]4(g) → Cu(s) + 1/2 I2(g) at 25 °C is 0.16 eV, 62% under ωB97M-V's 0.42 (which uses the metal's measured sublimation), and optB88-vdW's is near it. So their growth, above all by the precursor alone, may be false or begin too cold. In rev-vdW-DF2 CuI's dose is over 10,000 times its vapour pressure at 50 to 175 °C, so it would probably just condense there. The model doesn't let it, so any growth there may be false. Near or below the simulated amounts of NH* and N*, DFT's layers rebuild the face or react, so their saturation is unsure, and a real face may go on reacting.", "rev-vdW-DF2": 0.0, "r²SCAN+rVV10": 0.0, "optB88-vdW": 0.0, "RPBE": 0.0}], "agreement": {"margin": 25.0, "all methods but RPBE": {"on_each_member's_sign": {"agree": 1, "disagree": 0, "too_close_to_tell": 10}, "on_each_pair's_order": {"agree": 8, "disagree": 0, "too_close_to_tell": 47}}, "all methods": {"on_each_member's_sign": {"agree": 0, "disagree": 0, "too_close_to_tell": 11}, "on_each_pair's_order": {"agree": 0, "disagree": 0, "too_close_to_tell": 55}}, "r²SCAN+rVV10 against rev-vdW-DF2": {"on_each_member's_sign": {"agree": 1, "disagree": 0, "too_close_to_tell": 10}, "on_each_pair's_order": {"agree": 9, "disagree": 0, "too_close_to_tell": 46}, "mean_difference": -29.5, "mean_absolute_difference_as_percent_of_the_mean_size": 72.2, "mean_absolute_difference_in_changes_between_members_as_percent_of_their_mean_size": 72.7}, "optB88-vdW against rev-vdW-DF2": {"on_each_member's_sign": {"agree": 3, "disagree": 0, "too_close_to_tell": 8}, "on_each_pair's_order": {"agree": 24, "disagree": 0, "too_close_to_tell": 31}, "mean_difference": -13.6, "mean_absolute_difference_as_percent_of_the_mean_size": 44.4, "mean_absolute_difference_in_changes_between_members_as_percent_of_their_mean_size": 48.1}, "RPBE against rev-vdW-DF2": {"on_each_member's_sign": {"agree": 0, "disagree": 0, "too_close_to_tell": 11}, "on_each_pair's_order": {"agree": 0, "disagree": 0, "too_close_to_tell": 55}, "mean_difference": -40.9, "mean_absolute_difference_as_percent_of_the_mean_size": 100.0, "mean_absolute_difference_in_changes_between_members_as_percent_of_their_mean_size": 100.0}}}]}